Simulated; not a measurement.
{"material": "P2₁/c LaTaO₄(100) on Pm-3m SrTiO₃(110)", "family": "junctions of semiconductors and insulators", "design": {"substrate": "SrTiO3", "film": "LaTaO4", "fit": 1}, "method": "One abrupt interface between two stoichiometric slabs in vacuum, at 0 K, with the film strained to the substrate. Indices are on the axes of each space group's standard setting. Each crystal was relaxed beforehand in r²SCAN+rVV10 in VASP. The learned potential PET-MAD ranked its faces and endings, and with D3 chose the arrangement, and but for magnetic metals and some other magnets set the film's thinning and inner displacements and each slab's far face, which DFT holds as they are. r²SCAN+rVV10 in our DFT code (PAW, 480 eV, dipole correction) relaxed up to 6 Å on each side of the interface, and the same atoms of each slab alone, for up to three pairs of endings. The values are those of the pair with the highest work of separation less the cost of its two cuts, which is the potential's less what the bare slabs gain in DFT. Band edges are those of the unstrained bulk crystals in HSE06, plus any spin–orbit shift from r²SCAN in VASP, lined up by the atoms' potentials in each slab's middle, and followed to the interface along any field there.", "check_against_measurements": {"summary": "The valence offsets were compared with published measurements on 103 pairs, whatever face was measured, and the conduction offsets on 40, many of them derived from measured gaps. They were 0.91 and 0.93 eV off (root mean square). Half of the valence offsets were within 0.38 eV, but 19 missed by over 1 eV, and the worst by 3.9 eV. Sorted afterwards, those with a face that is said to be made neutral by a partly filled plane, or with a warning of a field, did no better than predicting no change, and those with a gap of over 6 eV were about 1.2 eV off. The work and the dipole are unchecked. About a fifth of the library was added after this comparison: most of its magnets, ordered alloys and semimetals, every crystal of over 24 atoms, and those with Pr, Nd or a noble gas.", "properties": {"valence offset": {"bar": "missed, with a mean error in a change of 0.92 eV, against a bar of 0.35 and 1.76 for predicting no change", "least_change_taken_as_resolved": "0.95 eV"}, "conduction offset": {"bar": "missed, with a mean error in a change of 0.70 eV, against a bar of 0.35 and 1.42 for predicting no change", "least_change_taken_as_resolved": "0.95 eV"}}}, "warnings": ["Nothing tests how far the two crystals would react in time, or whether this interface could be grown. Other faces, endings or oxygen contents can give very different values."], "caution": "Some of these results are doubtful; see the notes after them.", "substrate": {"formula": "SrTiO3", "space_group": "Pm-3m", "lattice_lengths_A": [3.902, 3.902, 3.902], "face": "(110)", "cells_in_the_ending": 1, "outer_planes_before_relaxing": "O, SrTiO at 1.4 Å, O₂ at 2.8 Å (the cut goes through a plane of O₂, and leaves it partly filled, with O)", "on_the_relaxed_bare_face": "each element's outermost atom lies at a depth of 0.0 Å for O, 1.0 Å for Ti and 1.0 Å for Sr", "hse06_gap_eV": 3.34, "r2scan_rvv10_gap_without_spin_orbit_coupling_eV": 2.27, "spin_orbit_coupling_included": true, "bare_ionisation_energy_eV": 7.16, "bare_electron_affinity_eV": 3.83}, "film": {"formula": "LaTaO4", "space_group": "P2_1/c", "lattice_lengths_A": [7.617, 5.561, 7.799], "face": "(100)", "cells_in_the_ending": 1, "outer_planes_before_relaxing": "La₂O₂, O₂ at 0.3 Å, Ta₂O₂ at 1.6 Å, O₂ at 2.5 Å", "on_the_relaxed_bare_face": "each element's outermost atom lies at a depth of 0.0 Å for O, 0.6 Å for La and 1.5 Å for Ta", "note": "The lattice lengths are the unstrained crystal's, and the bare levels the strained film's.", "hse06_gap_eV": 5.0, "r2scan_rvv10_gap_without_spin_orbit_coupling_eV": 3.98, "spin_orbit_coupling_included": true, "bare_ionisation_energy_eV": 6.9, "bare_electron_affinity_eV": 1.91}, "fit": "1 cell of LaTaO₄(100) on 2 of SrTiO₃(110), with [010] along [1-10], in 43.1 Å² and 142 atoms; the film is strained by +0.1% and −0.8% in the plane and +0.4% along its normal", "values": {"valence_offset_eV": -0.05, "conduction_offset_eV": 1.61, "work_of_separation_J_per_m2": 1.25, "shortest_distance_across_A": 2.38, "interface_dipole_eV": -0.31, "alignment": "between types I and II, as the two valence edges are nearly level"}, "standard_errors": {}, "definitions": {"valence_offset_eV": "The film's valence edge less the substrate's.", "conduction_offset_eV": "The film's conduction edge less the substrate's.", "work_of_separation_J_per_m2": "The energy to part the interface into two relaxed slabs, with the film still strained.", "shortest_distance_across_A": "The shortest distance between an atom of the substrate and one of the film.", "interface_dipole_eV": "How far joining raises the film's levels against the substrate's, from where a common vacuum level puts them."}, "search": ["the learned potential PET-MAD, with D3's dispersion, relaxed 32 placings, and has a work of separation of 1.38 J/m² for this one", "SrTiO₃ ends, before relaxing and in one cell of its face, in O, SrTiO at 1.4 Å, O₂ at 2.8 Å (the cut goes through a plane of O₂, and leaves it partly filled, with O)", "LaTaO₄ ends, before relaxing and in one cell of its face, in La₂O₂, O₂ at 0.3 Å, Ta₂O₂ at 1.6 Å, O₂ at 2.5 Å"], "other_endings": [], "bonding": "shortest distance across 2.38 Å (La–O, the film's atom first); contacts within 1.17 times their covalent radii and 0.7 Å of both atoms' shortest: La–O 4.6 per nm² at 2.38–2.39 Å, O–Sr 4.6 per nm² at 2.50–2.63 Å", "structure": {"cell_A": [[0.0, 5.518, 0.0], [-7.804, 0.0, 0.0], [0.0, 0.0, 56.0]], "symbols": "O Sr Ti O O O Sr Ti O O O Sr Ti O O O Sr Ti O O O Sr Ti O O O Sr Ti O O O Sr Ti O O O Sr Ti O O O Sr Ti O O O Sr Ti O O O Sr Ti O O O Sr Ti O O O Sr Ti O O O Sr Ti O O O O La La O O Ta Ta O O O O O O O O Ta Ta O O La La O O O O La La O O Ta Ta O O O O O O O O Ta Ta O O La La O O O O La La O O Ta Ta O O O O O O O O Ta Ta O O La La O O", "substrate_atoms": 70, "positions_from_the_learned_potential_A": [[-1.95, 4.44, 7.46], [-3.9, 0.07, 8.54], [-1.95, 3.03, 8.49], [-3.9, 2.6, 8.37], [-1.95, 1.2, 9.78], [-1.95, 3.96, 10.04], [-3.9, 2.79, 11.31], [-1.95, 0.07, 11.27], [-3.9, 5.5, 11.27], [-1.95, 4.14, 12.66], [-1.95, 1.38, 12.66], [-3.9, 0.0, 14.04], [-1.95, 2.76, 14.04], [-3.9, 2.76, 14.04], [-1.95, 1.38, 15.42], [-1.95, 4.14, 15.42], [-3.9, 2.76, 16.8], [-1.95, 0.0, 16.8], [-3.9, 0.0, 16.8], [-1.95, 4.14, 18.18], [-1.95, 1.38, 18.18], [-3.9, 0.0, 19.56], [-1.95, 2.76, 19.56], [-3.9, 2.76, 19.56], [-1.96, 1.43, 21.06], [-1.95, 4.19, 20.85], [-3.91, 2.79, 22.2], [-1.98, 0.01, 22.35], [-3.89, 5.46, 22.32], [-1.91, 3.81, 23.42], [-1.96, 0.95, 24.01], [-3.89, 5.47, 25.41], [-1.94, 2.77, 24.85], [-3.91, 2.55, 24.9], [-1.97, 4.04, 26.15], [-5.85, 4.44, 7.46], [-7.8, 0.07, 8.54], [-5.85, 3.03, 8.49], [-7.8, 2.6, 8.37], [-5.85, 1.2, 9.78], [-5.85, 3.96, 10.04], [-7.8, 2.79, 11.31], [-5.85, 0.07, 11.27], [-7.8, 5.5, 11.27], [-5.85, 4.14, 12.66], [-5.85, 1.38, 12.66], [0.0, 0.0, 14.04], [-5.85, 2.76, 14.04], [0.0, 2.76, 14.04], [-5.85, 1.38, 15.42], [-5.85, 4.14, 15.42], [0.0, 2.76, 16.8], [-5.85, 0.0, 16.8], [0.0, 0.0, 16.8], [-5.85, 4.14, 18.18], [-5.85, 1.38, 18.18], [0.0, 0.0, 19.56], [-5.85, 2.76, 19.56], [0.0, 2.76, 19.56], [-5.84, 1.42, 21.05], [-5.85, 4.18, 20.86], [-7.8, 2.77, 22.18], [-5.88, 0.02, 22.36], [-7.8, 5.5, 22.31], [-5.89, 3.82, 23.43], [-5.84, 0.97, 24.0], [-0.01, 5.44, 25.33], [-5.85, 2.8, 24.88], [-7.8, 2.51, 24.98], [-5.84, 4.11, 26.14], [-4.92, 2.57, 48.54], [-1.01, 5.24, 48.54], [-3.15, 1.08, 47.96], [-7.05, 1.22, 47.96], [-5.18, 5.34, 48.22], [-1.28, 2.47, 48.22], [-5.02, 3.82, 47.09], [-1.12, 3.99, 47.09], [-6.96, 3.48, 47.01], [-3.06, 4.33, 47.01], [-0.54, 0.21, 46.09], [-4.45, 2.08, 46.09], [-5.25, 4.84, 45.36], [-1.35, 2.97, 45.36], [-6.68, 1.61, 44.47], [-2.78, 0.68, 44.48], [-0.87, 1.25, 44.46], [-4.77, 1.04, 44.46], [-0.63, 5.35, 43.18], [-4.5, 2.46, 43.18], [-2.7, 4.02, 43.14], [-6.6, 3.79, 43.13], [-0.9, 2.44, 42.85], [-4.81, 5.37, 42.86], [-6.47, 2.61, 41.09], [-2.56, 5.2, 41.09], [-4.67, 1.03, 40.81], [-0.77, 1.26, 40.82], [-6.74, 5.22, 40.77], [-2.86, 2.58, 40.76], [-6.54, 3.82, 39.48], [-2.63, 3.99, 39.48], [-0.7, 3.44, 39.49], [-4.59, 4.35, 39.48], [-2.07, 0.23, 38.62], [-6.0, 2.06, 38.62], [-6.81, 4.82, 37.82], [-2.88, 2.99, 37.81], [-0.38, 1.61, 36.96], [-4.29, 0.68, 36.98], [-2.34, 1.23, 36.97], [-6.25, 1.06, 36.97], [-2.14, 5.35, 35.68], [-6.01, 2.46, 35.68], [-4.21, 4.02, 35.64], [-0.31, 3.79, 35.63], [-2.41, 2.44, 35.36], [-6.32, 5.37, 35.36], [-0.17, 2.61, 33.59], [-4.07, 5.2, 33.59], [-6.18, 1.03, 33.31], [-2.28, 1.26, 33.32], [-0.45, 5.22, 33.27], [-4.37, 2.58, 33.26], [-0.21, 3.81, 31.97], [-4.12, 4.0, 31.97], [-2.2, 3.45, 31.99], [-6.1, 4.36, 31.97], [-3.66, 0.17, 31.05], [-7.57, 2.08, 31.09], [-0.49, 4.83, 30.34], [-4.4, 2.95, 30.37], [-2.0, 1.5, 29.43], [-5.9, 0.76, 29.44], [-3.97, 1.22, 29.33], [-0.06, 1.09, 29.36], [-3.83, 5.28, 28.1], [-7.72, 2.6, 28.24], [-5.87, 3.98, 28.5], [-1.97, 3.84, 28.48], [-4.04, 2.46, 27.9], [-0.13, 5.42, 27.85]], "relaxed_positions_A": [[-1.95, 4.44, 7.46], [-3.9, 0.07, 8.54], [-1.95, 3.03, 8.49], [-3.9, 2.6, 8.37], [-1.95, 1.2, 9.78], [-1.95, 3.96, 10.04], [-3.9, 2.79, 11.31], [-1.95, 0.07, 11.27], [-3.9, 5.5, 11.27], [-1.95, 4.14, 12.66], [-1.95, 1.38, 12.66], [-3.9, 0.0, 14.04], [-1.95, 2.76, 14.04], [-3.9, 2.76, 14.04], [-1.95, 1.38, 15.42], [-1.95, 4.14, 15.42], [-3.9, 2.76, 16.8], [-1.95, 0.0, 16.8], [-3.9, 0.0, 16.8], [-1.95, 4.14, 18.18], [-1.95, 1.38, 18.18], [-3.9, 0.0, 19.56], [-1.95, 2.76, 19.56], [-3.9, 2.76, 19.56], [-1.96, 1.43, 21.05], [-1.94, 4.19, 20.84], [-3.91, 2.78, 22.2], [-1.98, 0.02, 22.35], [-3.89, 5.47, 22.29], [-1.91, 3.82, 23.4], [-1.97, 0.96, 24.0], [-3.89, 5.52, 25.49], [-1.95, 2.8, 24.85], [-3.91, 2.57, 24.88], [-1.97, 4.06, 26.14], [-5.85, 4.44, 7.46], [-7.8, 0.07, 8.54], [-5.85, 3.03, 8.49], [-7.8, 2.6, 8.37], [-5.85, 1.2, 9.78], [-5.85, 3.96, 10.04], [-7.8, 2.79, 11.31], [-5.85, 0.07, 11.27], [-7.8, 5.5, 11.27], [-5.85, 4.14, 12.66], [-5.85, 1.38, 12.66], [0.0, 0.0, 14.04], [-5.85, 2.76, 14.04], [0.0, 2.76, 14.04], [-5.85, 1.38, 15.42], [-5.85, 4.14, 15.42], [0.0, 2.76, 16.8], [-5.85, 0.0, 16.8], [0.0, 0.0, 16.8], [-5.85, 4.14, 18.18], [-5.85, 1.38, 18.18], [0.0, 0.0, 19.56], [-5.85, 2.76, 19.56], [0.0, 2.76, 19.56], [-5.84, 1.42, 21.04], [-5.86, 4.18, 20.85], [-7.8, 2.77, 22.19], [-5.87, 0.02, 22.37], [-7.8, 5.51, 22.29], [-5.89, 3.83, 23.42], [-5.84, 0.98, 23.99], [-0.01, 5.45, 25.34], [-5.84, 2.82, 24.88], [-7.8, 2.52, 24.96], [-5.84, 4.14, 26.13], [-4.91, 2.56, 48.53], [-1.01, 5.23, 48.52], [-3.14, 1.07, 47.94], [-7.04, 1.21, 47.95], [-5.18, 5.33, 48.21], [-1.28, 2.46, 48.2], [-5.01, 3.81, 47.08], [-1.11, 3.98, 47.08], [-6.95, 3.47, 47.0], [-3.05, 4.32, 47.0], [-0.53, 0.2, 46.07], [-4.44, 2.07, 46.08], [-5.25, 4.83, 45.35], [-1.34, 2.96, 45.34], [-6.67, 1.6, 44.46], [-2.77, 0.67, 44.47], [-0.86, 1.24, 44.45], [-4.76, 1.03, 44.45], [-0.62, 5.34, 43.16], [-4.49, 2.45, 43.17], [-2.69, 4.01, 43.13], [-6.59, 3.78, 43.12], [-0.89, 2.43, 42.84], [-4.8, 5.36, 42.85], [-6.46, 2.6, 41.07], [-2.55, 5.19, 41.07], [-4.67, 1.02, 40.8], [-0.76, 1.25, 40.81], [-6.73, 5.21, 40.76], [-2.85, 2.57, 40.74], [-6.53, 3.81, 39.46], [-2.62, 3.98, 39.47], [-0.69, 3.43, 39.47], [-4.58, 4.34, 39.46], [-2.07, 0.22, 38.61], [-5.99, 2.05, 38.61], [-6.8, 4.81, 37.81], [-2.87, 2.98, 37.8], [-0.37, 1.6, 36.95], [-4.28, 0.67, 36.97], [-2.33, 1.22, 36.96], [-6.24, 1.05, 36.95], [-2.13, 5.34, 35.67], [-6.0, 2.45, 35.67], [-4.2, 4.01, 35.63], [-0.3, 3.78, 35.62], [-2.4, 2.43, 35.34], [-6.31, 5.36, 35.35], [-0.16, 2.6, 33.58], [-4.06, 5.19, 33.57], [-6.18, 1.02, 33.3], [-2.27, 1.25, 33.31], [-0.44, 5.21, 33.26], [-4.36, 2.57, 33.24], [-0.21, 3.79, 31.97], [-4.11, 3.99, 31.97], [-2.19, 3.44, 31.95], [-6.1, 4.34, 31.94], [-3.66, 0.17, 31.04], [-7.57, 2.06, 31.08], [-0.48, 4.81, 30.32], [-4.38, 2.96, 30.33], [-2.0, 1.5, 29.42], [-5.9, 0.76, 29.43], [-3.98, 1.21, 29.33], [-0.07, 1.08, 29.36], [-3.82, 5.26, 28.1], [-7.72, 2.59, 28.24], [-5.87, 3.97, 28.51], [-1.97, 3.83, 28.5], [-4.05, 2.42, 27.86], [-0.13, 5.41, 27.83]], "largest_force_eV_per_A": 0.032}, "notes_on_the_results": {"warnings": ["SrTiO₃'s bare levels, and so the dipole, are those of its partly filled plane, and may be far from a real surface's. So may the line-up, where the crystals hardly bond.", "The slab of LaTaO₄ carries a field, by which its levels are put 0.12 eV higher at the interface than in its middle. The values are less sure for that."]}, "run_times": ["structure search with the learned potential PET-MAD and D3 (142 atoms): 280 s on 16 vCPUs (AMD EPYC).", "r²SCAN+rVV10 potentials and edges of a bulk crystal in our DFT code, 2 runs (5 to 24 atoms): 4 to 8 s each on 16 vCPUs (AMD EPYC).", "HSE06 band edges of a bulk crystal in our DFT code (5 atoms): 5 s on 16 vCPUs (Intel Xeon).", "HSE06 band edges of a bulk crystal in our DFT code (24 atoms): 14 s on 60 vCPUs (AMD EPYC).", "r²SCAN+rVV10 relaxation of a slab in our DFT code, 3 runs (70 to 142 atoms): 36 to 293 s each on 16 vCPUs (AMD EPYC, Intel Xeon).", "r²SCAN+rVV10 single point of a slab in our DFT code, 3 runs (70 to 142 atoms): 40 to 201 s each on 16 vCPUs (AMD EPYC, Intel Xeon)."]}